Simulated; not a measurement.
{"series": "Reactions with H2 in the gas: hydrogenolysis, by its H–H, at a precursor's CH3O", "what_changes": "the precursor, which may be a fragment of one or the product of its earlier exchanges, and may never have been made", "about": "These values are gathered from the members' own records, and the series may have further members that aren't given here. A pair of members is compared in the methods that have both. The methods disagree on it if two put it in opposite orders, each by more than any stated margin, and it's otherwise too close to tell if one is within that margin. Signs are counted likewise. A percentage is null where the mean size is within the margin. Agreement between methods doesn't show that they're right.", "quantities": [{"quantity": "the reaction's enthalpy at 298 K, in kJ/mol", "methods_and_checks": ["Single points in def2-TZVPD in PySCF, on ωB97X-D3(BJ) structures (or in a few cases ωB97X-V's) that the learned potential OrbMol-v2 proposed, with harmonic thermal terms. Each is one reaction of free molecules in the gas, which was listed by rule, and the pair may react faster in another way. Against measurements on small molecules, ωB97M-V missed three of our five marks. Its reaction enthalpies are off by 7 kJ/mol on average (8%) in 27 cases with no transition metal, which passed, and by 20 (24%) in 14 with one, which missed. Its 16 rates of abstraction are off threefold on average, which passed. Its 12 other rates are off twentyfold, and their changes between like cases by 106%, which missed. The worst are its only two of transition metals: Ti(NMe2)4 with NH3 is ten million times too slow, for no known reason, and Fe(CO)4 with H2, which changes spin, 20,000 times too fast. Its 20 activation energies are off by 7 kJ/mol (42%), which missed. In that order CCSD(T), which lacks that Ti case, is off by 6%, 16%, elevenfold, eightfold and 21%. Four more cases have no calculated rate. Nearly all the rates are of silanes and germanes, and none is of Mo, W, Ru, Rh or Ir, nor of an exchange between centres, a silylation, an addition to an oxo or a transfer of O."], "members": [{"member": "HfH(CH3O)3 + H2 → HfH2(CH3O)2 + CH3OH", "ωB97M-V": 173.5, "PW6B95-D3(BJ)": 178.4, "PBE0-D3(BJ)": 171.3, "r²SCAN-D4": 184.6}, {"member": "HfH2(CH3O)2 + H2 → HfH3(CH3O) + CH3OH", "ωB97M-V": 194.7, "PW6B95-D3(BJ)": 199.0, "PBE0-D3(BJ)": 192.0, "r²SCAN-D4": 205.6}, {"member": "HfH3(CH3O) + H2 → HfH4 + CH3OH", "ωB97M-V": 214.4, "PW6B95-D3(BJ)": 218.2, "PBE0-D3(BJ)": 211.1, "r²SCAN-D4": 225.2}, {"member": "SiH(OCH3)3 + H2 → SiH2(OCH3)2 + CH3OH", "ωB97M-V": 112.1, "PW6B95-D3(BJ)": 110.3, "PBE0-D3(BJ)": 103.7, "r²SCAN-D4": 116.9}, {"member": "SiH2(OCH3)2 + H2 → SiH3OCH3 + CH3OH", "ωB97M-V": 106.1, "PW6B95-D3(BJ)": 104.3, "PBE0-D3(BJ)": 97.8, "r²SCAN-D4": 109.6}, {"member": "SiH3OCH3 + H2 → SiH4 + CH3OH", "ωB97M-V": 75.8, "PW6B95-D3(BJ)": 74.9, "PBE0-D3(BJ)": 68.3, "r²SCAN-D4": 79.1}, {"member": "TaH(CH3O)4 + H2 → TaH2(CH3O)3 + CH3OH", "ωB97M-V": 140.0, "PW6B95-D3(BJ)": 141.5, "PBE0-D3(BJ)": 135.2, "r²SCAN-D4": 149.9}, {"member": "TaH2(CH3O)3 + H2 → TaH3(CH3O)2 + CH3OH", "ωB97M-V": 130.9, "PW6B95-D3(BJ)": 137.9, "PBE0-D3(BJ)": 130.8, "r²SCAN-D4": 153.0}, {"member": "TaH3(CH3O)2 + H2 → TaH4(CH3O) + CH3OH", "ωB97M-V": 200.0, "PW6B95-D3(BJ)": 203.1, "PBE0-D3(BJ)": 194.9, "r²SCAN-D4": 207.3}], "agreement": {"margin": 4.0, "all methods": {"on_each_member's_sign": {"agree": 9, "disagree": 0}, "on_each_pair's_order": {"agree": 34, "disagree": 0, "too_close_to_tell": 2}}, "PW6B95-D3(BJ) against ωB97M-V": {"on_each_member's_sign": {"agree": 9, "disagree": 0}, "on_each_pair's_order": {"agree": 35, "disagree": 0, "too_close_to_tell": 1}, "mean_difference": 2.23, "mean_absolute_difference_as_percent_of_the_mean_size": 2.2, "mean_absolute_difference_in_changes_between_members_as_percent_of_their_mean_size": 6.5}, "PBE0-D3(BJ) against ωB97M-V": {"on_each_member's_sign": {"agree": 9, "disagree": 0}, "on_each_pair's_order": {"agree": 35, "disagree": 0, "too_close_to_tell": 1}, "mean_difference": -4.71, "mean_absolute_difference_as_percent_of_the_mean_size": 3.1, "mean_absolute_difference_in_changes_between_members_as_percent_of_their_mean_size": 6.0}, "r²SCAN-D4 against ωB97M-V": {"on_each_member's_sign": {"agree": 9, "disagree": 0}, "on_each_pair's_order": {"agree": 34, "disagree": 0, "too_close_to_tell": 2}, "mean_difference": 9.3, "mean_absolute_difference_as_percent_of_the_mean_size": 6.2, "mean_absolute_difference_in_changes_between_members_as_percent_of_their_mean_size": 10.9}}}, {"quantity": "the enthalpy of the fastest path's highest saddle over the free reactants at 298 K, in kJ/mol", "methods_and_checks": ["Single points in def2-TZVPD in PySCF, on ωB97X-D3(BJ) structures (or in a few cases ωB97X-V's) that the learned potential OrbMol-v2 proposed, with harmonic thermal terms. Each is one reaction of free molecules in the gas, which was listed by rule, and the pair may react faster in another way. Against measurements on small molecules, ωB97M-V missed three of our five marks. Its reaction enthalpies are off by 7 kJ/mol on average (8%) in 27 cases with no transition metal, which passed, and by 20 (24%) in 14 with one, which missed. Its 16 rates of abstraction are off threefold on average, which passed. Its 12 other rates are off twentyfold, and their changes between like cases by 106%, which missed. The worst are its only two of transition metals: Ti(NMe2)4 with NH3 is ten million times too slow, for no known reason, and Fe(CO)4 with H2, which changes spin, 20,000 times too fast. Its 20 activation energies are off by 7 kJ/mol (42%), which missed. In that order CCSD(T), which lacks that Ti case, is off by 6%, 16%, elevenfold, eightfold and 21%. Four more cases have no calculated rate. Nearly all the rates are of silanes and germanes, and none is of Mo, W, Ru, Rh or Ir, nor of an exchange between centres, a silylation, an addition to an oxo or a transfer of O."], "members": [{"member": "HfH(CH3O)3 + H2 → HfH2(CH3O)2 + CH3OH", "ωB97M-V": 133.6, "PW6B95-D3(BJ)": 137.3, "PBE0-D3(BJ)": 122.8, "r²SCAN-D4": 124.3}, {"member": "HfH2(CH3O)2 + H2 → HfH3(CH3O) + CH3OH", "ωB97M-V": 139.1, "PW6B95-D3(BJ)": 140.7, "PBE0-D3(BJ)": 126.7, "r²SCAN-D4": 127.7}, {"member": "SiH(OCH3)3 + H2 → SiH2(OCH3)2 + CH3OH", "ωB97M-V": 216.2, "PW6B95-D3(BJ)": 213.9, "PBE0-D3(BJ)": 200.1, "r²SCAN-D4": 207.0}, {"member": "SiH2(OCH3)2 + H2 → SiH3OCH3 + CH3OH", "ωB97M-V": 212.6, "PW6B95-D3(BJ)": 212.0, "PBE0-D3(BJ)": 198.5, "r²SCAN-D4": 203.4}, {"member": "SiH3OCH3 + H2 → SiH4 + CH3OH", "ωB97M-V": 211.4, "PW6B95-D3(BJ)": 210.5, "PBE0-D3(BJ)": 196.0, "r²SCAN-D4": 200.6}, {"member": "TaH(CH3O)4 + H2 → TaH2(CH3O)3 + CH3OH", "ωB97M-V": 120.7, "PW6B95-D3(BJ)": 122.3, "PBE0-D3(BJ)": 111.7, "r²SCAN-D4": 113.1}, {"member": "TaH2(CH3O)3 + H2 → TaH3(CH3O)2 + CH3OH", "ωB97M-V": 108.8, "PW6B95-D3(BJ)": 113.5, "PBE0-D3(BJ)": 102.0, "r²SCAN-D4": 107.0}, {"member": "TaH3(CH3O)2 + H2 → TaH4(CH3O) + CH3OH", "ωB97M-V": 142.7, "PW6B95-D3(BJ)": 147.2, "PBE0-D3(BJ)": 132.9, "r²SCAN-D4": 137.2}], "agreement": {"margin": 4.0, "all methods": {"on_each_member's_sign": {"agree": 8, "disagree": 0}, "on_each_pair's_order": {"agree": 23, "disagree": 0, "too_close_to_tell": 5}}, "PW6B95-D3(BJ) against ωB97M-V": {"on_each_member's_sign": {"agree": 8, "disagree": 0}, "on_each_pair's_order": {"agree": 23, "disagree": 0, "too_close_to_tell": 5}, "mean_difference": 1.54, "mean_absolute_difference_as_percent_of_the_mean_size": 1.5, "mean_absolute_difference_in_changes_between_members_as_percent_of_their_mean_size": 6.1}, "PBE0-D3(BJ) against ωB97M-V": {"on_each_member's_sign": {"agree": 8, "disagree": 0}, "on_each_pair's_order": {"agree": 24, "disagree": 0, "too_close_to_tell": 4}, "mean_difference": -11.8, "mean_absolute_difference_as_percent_of_the_mean_size": 7.3, "mean_absolute_difference_in_changes_between_members_as_percent_of_their_mean_size": 7.7}, "r²SCAN-D4 against ωB97M-V": {"on_each_member's_sign": {"agree": 8, "disagree": 0}, "on_each_pair's_order": {"agree": 24, "disagree": 0, "too_close_to_tell": 4}, "mean_difference": -8.1, "mean_absolute_difference_as_percent_of_the_mean_size": 5.0, "mean_absolute_difference_in_changes_between_members_as_percent_of_their_mean_size": 6.8}}}]}